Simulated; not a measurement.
{"property": "local vibrational modes of a defect", "host": "monoclinic HfO₂", "formula": "HfO2", "defect": "Sn on a site of Hf paired with an interstitial O", "symbol": "Sn_Hf–O_i", "charge": "0", "space_group_of_the_host": "P2_1/c", "series": ["Local modes of an interstitial O paired with another defect, in monoclinic HfO₂", "Local modes of Sn_Hf–O_i in monoclinic HfO₂, by charge", "Local modes of Sn_Hf–O_i(0) across hosts"], "method": "Every value is calculated by DFT, and not measured, in the plane-wave PAW program VASP 6.6.1, and is in the meta-GGA r²SCAN unless it's under another method's name. The cell has 96 sites, on the lattice of r²SCAN in our DFT code, with one mean-value k-point, a cutoff of 500 eV and the PAW files Hf_sv_GW, O_GW_new and Sn_d. Each run began with a rough one in PBEsol. The form and spin that it starts from were the lowest at this charge in HSE06, in a search of many sites, shapes and spins in our DFT code, on an earlier build, in which this charge is stable for some Fermi levels. That leaves out states whose carrier spreads into the host's bands. Such a search misses a lower form in about 4% of cases. r²SCAN relaxed that start, and moved the light atom (O#1) by ±0.02 Å along three axes. The other force constants began as the perfect supercell's in r²SCAN, with guessed springs for new bonds. Those that a local mode needs were then calculated, by further moves along it, until at least 95% of it lay along calculated moves. That analysis is by our own code. To compare methods, the screened hybrid HSE06 and the GGAs PBEsol and RPBE were each set to relax the defect in that cell, and to move it there along the highest of those modes, up to three (only the highest of a degenerate set), allowing for a small change in their shape. All keep that one lattice. Each method's own would change its values. There is no dispersion term, spin–orbit coupling, temperature or zero-point expansion of the lattice.", "lab_check": "For modes of heavier atoms, r²SCAN passed a check against 45 measured lines in semiconductors, with none in an oxide. It found no mode for one. Its harmonic values of the rest were 2.0% off on average and 9% at worst, and its changes between defects in one host were 8% off, with the right sign in 269 of the 270 that were over 3%. HSE06 was about 2% off, and PBEsol and RPBE 3 to 4% too low. Over both H and heavier atoms, 45 isotope shifts were 4.6% off. Most of the measured lines were read in abstracts, reviews and tables, and no mode in a gap of the host's bands was among them.", "known_error": "In 95 defects in oxides, nitrides and other crystals with wide gaps, a cell of about twice this size changed local modes by 0.5% on average and 2.6% at most, but for one that relaxed otherwise. A 2×2×2 k-mesh changed those of about 120 defects by 0.2% on average and 3% at most. Harder PAW files at 950 eV changed 115 defects' modes by 0.5% on average and 7% at most. Moving every atom changed three defects' by at most 0.2%. A mode near a band's edge can count as local in one cell and not in another, and one can be missed if it's weakly localised, above all in a gap, or if it lies mostly on a displaced neighbour. Under 1,000 cm⁻¹ HSE06's values, which come from its forces, are now and then rough. ", "definitions": "A local mode here lies outside the perfect crystal's phonon bands (over 1% above their top, or in a gap and 2.5% clear of them), and has at least 30% of its kinetic energy on the light atoms and their neighbours. The defect's other atoms may have modes of their own, which are given apart, and only where they were calculated and lie over 2% above the bands. The point group is that of the atoms within about 3 Å of the defect, to 0.05 Å. Modes that it makes degenerate are given as one, at their mean, since the cell's shape and its k-points can split them, and can lower the point group too. Wavenumbers are harmonic unless they're called anharmonic, and are for each element's commonest isotope. Whether a mode shows in infrared absorption or Raman scattering isn't calculated. A light atom's force constants and own wavenumbers are with every other atom held, along its three principal axes, and aren't lines of a spectrum. Its quartiles are those of the wavenumbers among which its kinetic energy along that axis is shared once all atoms move. Inside the host's bands these are rough, since they rest mostly on the perfect crystal's force constants, and are no sharp lines. A small v is a vacancy.", "structure_in_r²SCAN": {"shape": "One Sn lies on a 7-fold site of Hf, with 7 O at 2.05 to 2.23 Å. One O lies 0.93 Å from a 3-fold site of O, with 1 O at 1.48 Å and 3 Hf at 2.18 to 2.86 Å. Those two atoms are 2.83 Å apart.", "point_group": "C1", "atoms_Å": {"O#1": "0.000 0.000 0.000", "O#2": "0.513 0.801 -1.138", "Hf#3": "-0.915 1.980 0.019", "Hf#4": "2.021 -0.681 -0.484", "Hf#5": "-1.310 -0.209 2.532", "Sn#6": "-0.465 -0.265 -2.778"}, "largest_force_left_eV/Å": 0.006}, "electrons_in_r²SCAN": {"net_spin_μB": 0, "least_gap_within_one_spin_at_the_k_point_eV": 4.16, "energies_of_other_net_spins_above_it_unrelaxed_eV": {"2 μB": 3.65}}, "top_of_the_host's_phonon_bands_in_r²SCAN": "820 cm⁻¹, from the force constants of a perfect cell of 144 sites. Those lack the long-range field of the longest longitudinal optical waves, which may lie higher, or in a gap. Without that field a gap among the optical bands can also close, and a mode in it then isn't listed.", "local_modes": [{"r²SCAN_wavenumber_cm⁻¹": 909, "degeneracy": 1, "lies": "11% above the host's phonon bands", "motion": "It mainly stretches O#2–O#1.", "shares_of_its_kinetic_energy": {"O#1": 0.5, "O#2": 0.49}, "moves_for_a_longest_of_1": {"O#1": "-0.36 -0.52 0.77", "O#2": "0.34 0.47 -0.79"}, "changes_of_bonds_with_those_moves": {"O#1–O#2": 1.98, "O#1–Hf#3": 0.33, "O#1–Hf#4": 0.35, "O#1–Hf#5": -0.88}, "isotopes_in_r²SCAN": [{"change": "¹⁸O in place of ¹⁶O at O#1", "wavenumber_cm⁻¹": 883, "shift_cm⁻¹": -25.7}, {"change": "¹⁸O in place of ¹⁶O at O#2", "wavenumber_cm⁻¹": 884, "shift_cm⁻¹": -24.8}], "by_method_cm⁻¹": {"r²SCAN": 909, "HSE06": 994, "PBEsol": 891, "RPBE": 864}, "methods'_range_as_%_of_their_mean": 14.3}], "light_atoms_in_r²SCAN": [{"atom": "O#1", "neighbours_Å": {"O#2": 1.483, "Hf#3": 2.181, "Hf#4": 2.187, "Hf#5": 2.859}, "principal_axes": [{"axis": "0.34 0.50 -0.79", "force_constant_eV/Å²": 26.9, "own_wavenumber_cm⁻¹": 676, "quartiles_cm⁻¹": [230, 910, 910]}, {"axis": "0.69 -0.70 -0.15", "force_constant_eV/Å²": 10.7, "own_wavenumber_cm⁻¹": 426, "quartiles_cm⁻¹": [360, 400, 430]}, {"axis": "0.63 0.50 0.59", "force_constant_eV/Å²": 4.65, "own_wavenumber_cm⁻¹": 281, "quartiles_cm⁻¹": [200, 240, 300]}]}], "bonds_by_method_Å": {"O#1–O#2": {"r²SCAN": 1.483, "HSE06": 1.452, "PBEsol": 1.478, "RPBE": 1.498}}, "host_crystal": {"primitive_cell_Å": ["5.1136 0.0000 -0.0068", "0.0000 5.1816 0.0000", "-0.8647 0.0000 5.2237"], "supercell_matrices": {"96 sites": [[0, 0, -2], [2, 0, 1], [-1, -2, 0]]}}, "run_times": ["r²SCAN relaxation, force constants and local modes, in VASP, in the small cell (97 atoms): 1,998 s on 16 vCPUs (AMD EPYC).", "HSE06 relaxation and displacements, in VASP, in the small cell (97 atoms): 3,005 s on 32 vCPUs (AMD EPYC).", "PBEsol relaxation and displacements, in VASP, in the small cell (97 atoms): 571 s on 16 vCPUs (Intel Xeon).", "RPBE relaxation and displacements, in VASP, in the small cell (97 atoms): 776 s on 16 vCPUs (AMD EPYC).", "r²SCAN single point at another spin, in VASP, in the small cell (97 atoms): 323 s on 32 vCPUs (AMD EPYC)."]}